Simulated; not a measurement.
{"property": "nucleation of a metal on a surface: a small cluster, flat against heaped", "metal": "Ru", "atoms": 2, "substrate": "bare cubic TaN(100), distorted", "series": ["Ru clusters on bare cubic TaN(100), distorted, by the number of atoms", "Clusters of 2 atoms on bare cubic TaN(100), distorted, by the metal", "Clusters of 2 Ru atoms, by the substrate"], "slab": "The slab was cut from the bulk crystal, with 3 atomic layers. The lowest is held at the bulk's places. Its cell has 96 atoms. Real cubic TaN has vacancies. This perfect, thin slab distorts, which in r²SCAN+rVV10 lifts one top N in four and lowers the energy by about 0.17 eV for each top Ta. That pattern is this cell's, not a measured one, and another functional or an adsorbate can change it. ", "method": "Plane-wave PAW DFT, with a dipole correction, a 3×3 k-mesh and 0.15 eV of Gaussian smearing, from which the energies are extrapolated to none. PBEsol (cutoff 510 eV) chose the structures. r²SCAN+rVV10 (510 eV) and RPBE (510 eV) relaxed those again wherever they give a value, with no wider search. All are on r²SCAN+rVV10's lattice. In the DFT code each final energy had a search for lower electronic states with collinear spins, which doesn't try every magnetic order. There is no spin–orbit, zero-point or thermal term, and no vibrations were calculated. The free atom is in each method's lowest state, which needn't be the real atom's.", "search": "The learned potentials PET-MAD-S v1.6.0 and PET-OMat-S v1.0.0 (with D3) and a third one relaxed 350 random, grown and altered starts, and any that split or came within 4.3 Å of its periodic image was dropped. PBEsol at 450 eV on a 2×2 k-mesh shifted off Γ began to relax 11 of their low structures, and went on with 5, of which 2 had the full settings. A potential also chose some of the relaxations' steps, but every structure here ends on DFT's own forces (at most 0.06 eV/Å, or 0.08 in the other relaxed methods).", "definitions": "A cluster is heaped if an atom sits on top of others, or stands over 1.2 Å above one and clearly further from the slab, so an upright one counts. Any other is called flat, and can be tilted, puckered or even three-dimensional. Either may be a saddle. One under which a bond of the slab has parted counts apart, as reacted. Reactions, alloying and defects weren't searched for. But for their difference, the energies are of the lower of flat and heaped, and a positive binding is a gain.", "known_errors": "This method missed our own marks against measurements. In r²SCAN+rVV10, dimers' binding on metals had a median error of 47% (0.09 eV; always guessing the measured median gives 34%), too strong in 6 of 14, with the right sign in 10 of 11 changes over 0.1 eV. Lone atoms' binding, nearly all on metals, had a median error of 26% (0.53 eV; always guessing the measured median gives 15%), too strong in 21 of 26, with the right sign in 48 of 62 changes over 0.1 eV. Whether the flat cluster of six is the lower gave the observed wetting in 50 of 59 pairs, and wrongly said 'wets' in 9 and 'does not wet' in 0, while guessing that metals alone are wetted gets 50. No nitride, silica or passivated face was among these. A search of twice the effort from another seed, on 25 random pairs of this sort, ended over 0.1 eV lower for 8 of 129 structures and as much higher for 1 (by at most 1.2 eV, or 11% of that one's binding against free atoms). It found 6 forms that the first hadn't, and missed 3. With a denser mesh (and a metal one layer thicker) or a wider sheet, the binding per atom of 12 clusters of four against free atoms moved by at most 0.09 eV (2%). Heaped less flat moved by at most 0.11 eV (10% of its mean size), but for one case whose new search missed the lowest heap, by 2.0 eV.", "doubts": ["Some of these results are doubtful; see the notes after them."], "energies_eV": {"binding per atom, against lone adatoms": {"PBEsol": 0.32}, "binding of the last atom, against a lone adatom": {"PBEsol": 0.64}, "energy per atom over the bulk metal": {"PBEsol": 2.03}, "binding per atom, against free atoms": {"PBEsol": 5.74}}, "changes_of_form": ["In r²SCAN+rVV10 the flat cluster pulled atoms of this thin slab's middle layer off the held one, so its energy there isn't used.", "In RPBE the flat cluster pulled atoms of this thin slab's middle layer off the held one, so its energy there isn't used."], "forms_not_found": {"heaped": "Of the heaped structures that PBEsol followed, 3 became flat."}, "structures_in_PBEsol": {"surface_cell_ang": [[12.41, 0.0], [0.0, 12.41]], "flat": {"shape": "a line", "raised_atoms": 0, "distances_between_neighbours_ang": [2.6], "each_atom's_nearest_in_the_slab_ang": ["N 1.91", "N 1.93"], "heights_over_the_clean_slab's_highest_atom_but_H_ang": [1.45, 1.42], "largest_move_of_a_slab_atom_but_H_ang": 0.27, "bader_charge_e": -0.71, "atoms'_Hirshfeld_moments_muB": [0.0, 0.0], "moment_of_the_cell_muB": 0.0, "work_function_eV": 3.64, "binding_within_the_cluster_lifted_off_and_frozen_eV": 3.08, "binding_of_that_frozen_cluster_to_the_slab_eV": 8.41, "distance_to_its_periodic_image_ang": 9.8, "atoms_from_its_middle_ang": ["Ru 0.00 -1.30 0.01", "Ru 0.00 1.30 -0.01"], "nearest_slab_atoms_ang": ["N 0.00 -1.40 -1.89", "N 0.00 1.84 -1.87", "Ta 1.64 0.12 -1.59", "Ta -1.64 0.12 -1.59", "Ta -1.61 -2.95 -1.77", "Ta 1.61 -2.95 -1.77", "Ta 1.60 3.35 -1.80", "Ta -1.60 3.35 -1.80"]}}, "lone_adatom": {"binding_against_the_free_atom_eV": {"PBEsol": 5.42, "r²SCAN+rVV10": 4.48, "RPBE": 3.95}, "in_PBEsol": {"each_atom's_nearest_in_the_slab_ang": ["N 1.94"], "heights_over_the_clean_slab's_highest_atom_but_H_ang": [1.36], "largest_move_of_a_slab_atom_but_H_ang": 0.31, "bader_charge_e": -0.41, "atoms'_Hirshfeld_moments_muB": [0.0], "moment_of_the_cell_muB": 0.0, "work_function_eV": 3.42}}, "free_atom's_unpaired_electrons": {"PBEsol": 4.0, "r²SCAN+rVV10": 4.0, "RPBE": 4.0}, "bulk_metal_cohesive_energy_eV": {"PBEsol": 7.77, "r²SCAN+rVV10": 6.67, "RPBE": 5.98}, "clean_slab_in_PBEsol": {"work_function_eV": 3.39}, "notes_on_the_results": {"doubts": ["With 1 Ru a reacted structure lies lower in PBEsol, so the intact ones that the energies use are only metastable.", "The clean slab is magnetic in r²SCAN+rVV10, which may be an artefact, and the energies there include whatever of that magnetism the metal quenches."]}, "run_times": ["relaxations with a learned potential, and not DFT, 4 runs (97 to 98 atoms): 1 to 22 s each on one shared H100.", "search for a cluster's structures on the learned potential PET-MAD-S v1.6.0, 2 runs (97 to 98 atoms): 209 to 594 s each on 8 vCPUs (AMD EPYC).", "search for a cluster's structures on the learned potential PET-OMat-S v1.0.0, 2 runs (97 to 98 atoms): 198 to 422 s each on 8 vCPUs (AMD EPYC).", "PBEsol points of a first look at a cluster, in the DFT code, 5 runs (97 to 98 atoms): 166 to 248 s each on 16 vCPUs (AMD EPYC).", "PBEsol points of a first look at a cluster (first steps chosen on PET-MAD-S v1.6.0, corrected to them), in the DFT code, 10 runs (97 to 98 atoms): 163 to 250 s each on 16 vCPUs (AMD EPYC).", "PBEsol points of a first look at a cluster (first steps chosen on PET-OMat-S v1.0.0, corrected to them), in the DFT code, 6 runs (97 to 98 atoms): 166 to 450 s each on 16 vCPUs (AMD EPYC).", "PBEsol points that relax a cluster (first steps chosen on PET-MAD-S v1.6.0, corrected to them), in the DFT code, 5 runs (97 to 98 atoms): 204 to 473 s each on 8 vCPUs (AMD EPYC).", "PBEsol points that relax a cluster (first steps chosen on PET-MAD-S v1.6.0, corrected to them), in the DFT code, 2 runs (98 atoms): 1,052 to 1,399 s each on 16 vCPUs (AMD EPYC).", "PBEsol points that relax a cluster (first steps chosen on PET-OMat-S v1.0.0, corrected to them), in the DFT code (98 atoms): 659 s on 16 vCPUs (AMD EPYC).", "PBEsol points that relax a cluster, with the search for lower states (first steps chosen on PET-MAD-S v1.6.0, corrected to them), in the DFT code, 3 runs (97 to 98 atoms): 480 to 803 s each on 32 vCPUs (AMD EPYC).", "PBEsol points that relax a cluster, with the search for lower states (first steps chosen on PET-OMat-S v1.0.0, corrected to them), in the DFT code, 2 runs (97 to 98 atoms): 532 to 594 s each on 32 vCPUs (AMD EPYC).", "r²SCAN+rVV10 points that relax a cluster, with the search for lower states (first steps chosen on PET-MAD-S v1.6.0, corrected to them), in the DFT code, 2 runs (97 to 98 atoms): 3,227 to 4,175 s each on 32 vCPUs (AMD EPYC).", "RPBE points that relax a cluster, with the search for lower states (first steps chosen on PET-MAD-S v1.6.0, corrected to them), in the DFT code, 2 runs (97 to 98 atoms): 1,646 to 2,477 s each on 32 vCPUs (AMD EPYC).", "PBEsol single points of a cluster lifted off its slab, with the search for lower states, in the DFT code (2 atoms): 67 s on 8 vCPUs (AMD EPYC).", "r²SCAN+rVV10 relaxation of a clean slab (96 atoms): 7,899 s on 16 vCPUs (AMD EPYC).", "PBEsol relaxation of a clean slab, 2 runs (96 atoms): 656 to 846 s each on 16 vCPUs (AMD EPYC).", "test of whether clusters break a slab's bonds, on the learned potential PET-MAD-S v1.6.0 (100 atoms): 117 s on 4 vCPUs (AMD EPYC).", "test of whether clusters break a slab's bonds, on the learned potential PET-OMat-S v1.0.0 (100 atoms): 84 s on 4 vCPUs (AMD EPYC).", "drawing of a cluster's random starts, 14 runs (97 to 102 atoms): 1 to 2 s each on 4 vCPUs (AMD EPYC).", "RPBE relaxation of a clean slab, 2 runs (96 atoms): 694 to 1,090 s each on 16 vCPUs (AMD EPYC).", "PBEsol single point of a clean slab, with the search for lower states, in the DFT code (96 atoms): 674 s on 16 vCPUs (AMD EPYC).", "PBEsol states of a free atom in the DFT code (1 atoms): 14 s on 8 vCPUs (AMD EPYC).", "PBEsol relaxation of a bulk metal in the DFT code (2 atoms): 10 s on 8 vCPUs (AMD EPYC).", "r²SCAN+rVV10 single point of a clean slab, with the search for lower states, in the DFT code (96 atoms): 1,190 s on 32 vCPUs (AMD EPYC).", "r²SCAN+rVV10 states of a free atom in the DFT code (1 atoms): 43 s on 8 vCPUs (AMD EPYC).", "r²SCAN+rVV10 relaxation of a bulk metal in the DFT code (2 atoms): 17 s on 8 vCPUs (AMD EPYC).", "RPBE single point of a clean slab, with the search for lower states, in the DFT code (96 atoms): 895 s on 16 vCPUs (AMD EPYC).", "RPBE states of a free atom in the DFT code (1 atoms): 18 s on 8 vCPUs (AMD EPYC).", "RPBE relaxation of a bulk metal in the DFT code (2 atoms): 10 s on 8 vCPUs (AMD EPYC)."]}